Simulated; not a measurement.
{"series": "Adsorption of the hydrides of Si, P, S and Cl on fluorinated monoclinic ZrO₂(-111), with 18.0 F per nm², beyond DFT", "what_changes": "the element", "about": "These values are gathered from the members' own records, and the series may have further members that aren't given here. A pair of members is compared in the methods that have both. The methods disagree on it if two put it in opposite orders, each by more than any stated margin, and it's otherwise too close to tell if one is within that margin. Signs are counted likewise. A percentage is null where the mean size is within the margin. Agreement between methods doesn't show that they're right.", "quantities": [{"quantity": "adsorption energy, in eV", "methods_and_checks": ["Plane-wave PAW DFT, with one adsorbate in a periodic slab's cell. A learned potential proposed the poses, r²SCAN+rVV10 relaxed the best, and the other functionals took its lowest structure, which they relaxed again on metals and left as it was elsewhere, so another form may be lower in them. Each value is for the lowest structure found in which the adsorbate stays whole, counted from the clean slab and the free adsorbate, and is negative for binding. A member that reacted in every start, or in effect in its lowest structure, is missing. Reactions weren't searched for and no barrier was calculated, so a member with no remark on a lower product may be only metastable too. Members can also differ in their cell, as each one's coverage shows, and unlike surfaces in their slab's thickness and in how fully they're ended. The methods beyond DFT are single points on r²SCAN+rVV10's structures. The RPA takes the whole slab and PBEsol's orbitals, and rSE adds renormalised single excitations. A CCSD(T)-corrected value is RPA+rSE's on the slab, or failing that r²SCAN+rVV10's, plus CCSD(T)'s difference from it on a capped cluster."], "members": [{"member": "SiH4", "note": "0.8 per nm²; H partly bonded to the surface's Zr at 2.45 Å; counted from a metastable form of the clean slab; in r²SCAN+rVV10 its class is unchecked against measurements; in RPA+rSE its class is unchecked against measurements", "RPA+rSE": -0.31, "RPA": -0.22, "r²SCAN+rVV10": -0.31, "rev-vdW-DF2": -0.23, "RPBE-D3": -0.18, "HSE06-D3": -0.38, "ωB97M-V": -0.34}, {"member": "H2S", "note": "0.8 per nm²; S bonded to the surface's Zr at 2.97 Å, with 1 Zr–F bond of the slab opened; counted from a metastable form of the clean slab; in r²SCAN+rVV10 its class is unchecked against measurements; in RPA+rSE its class is unchecked against measurements", "RPA+rSE": -0.63, "RPA": -0.57, "r²SCAN+rVV10": -0.64, "rev-vdW-DF2": -0.54, "RPBE-D3": -0.41, "HSE06-D3": -0.74, "ωB97M-V": -0.63}, {"member": "HCl", "note": "0.8 per nm²; Cl bonded to the surface's Zr at 3.04 Å, hydrogen-bonded, with 1 Zr–F bond of the slab opened; counted from a metastable form of the clean slab; in r²SCAN+rVV10 its class is unchecked against measurements; in RPA+rSE its class is unchecked against measurements", "RPA+rSE": -0.36, "RPA": -0.3, "r²SCAN+rVV10": -0.39, "rev-vdW-DF2": -0.31, "RPBE-D3": -0.18, "HSE06-D3": -0.45, "ωB97M-V": -0.38}], "agreement": {"margin": 0.05, "all methods": {"on_each_member's_sign": {"agree": 3, "disagree": 0}, "on_each_pair's_order": {"agree": 2, "disagree": 0, "too_close_to_tell": 1}}, "RPA against RPA+rSE": {"on_each_member's_sign": {"agree": 3, "disagree": 0}, "on_each_pair's_order": {"agree": 2, "disagree": 0, "too_close_to_tell": 1}, "mean_difference": 0.07, "mean_absolute_difference_as_percent_of_the_mean_size": 16.2, "mean_absolute_difference_in_changes_between_members_as_percent_of_their_mean_size": 9.4}, "r²SCAN+rVV10 against RPA+rSE": {"on_each_member's_sign": {"agree": 3, "disagree": 0}, "on_each_pair's_order": {"agree": 2, "disagree": 0, "too_close_to_tell": 1}, "mean_difference": -0.0133, "mean_absolute_difference_as_percent_of_the_mean_size": 3.1, "mean_absolute_difference_in_changes_between_members_as_percent_of_their_mean_size": 9.4}, "rev-vdW-DF2 against RPA+rSE": {"on_each_member's_sign": {"agree": 3, "disagree": 0}, "on_each_pair's_order": {"agree": 2, "disagree": 0, "too_close_to_tell": 1}, "mean_difference": 0.0733, "mean_absolute_difference_as_percent_of_the_mean_size": 16.9, "mean_absolute_difference_in_changes_between_members_as_percent_of_their_mean_size": 12.5}, "RPBE-D3 against RPA+rSE": {"on_each_member's_sign": {"agree": 3, "disagree": 0}, "on_each_pair's_order": {"agree": 2, "disagree": 0, "too_close_to_tell": 1}, "mean_difference": 0.177, "mean_absolute_difference_as_percent_of_the_mean_size": 40.8, "mean_absolute_difference_in_changes_between_members_as_percent_of_their_mean_size": 28.1}, "HSE06-D3 against RPA+rSE": {"on_each_member's_sign": {"agree": 3, "disagree": 0}, "on_each_pair's_order": {"agree": 2, "disagree": 0, "too_close_to_tell": 1}, "mean_difference": -0.09, "mean_absolute_difference_as_percent_of_the_mean_size": 20.8, "mean_absolute_difference_in_changes_between_members_as_percent_of_their_mean_size": 12.5}, "ωB97M-V against RPA+rSE": {"on_each_member's_sign": {"agree": 3, "disagree": 0}, "on_each_pair's_order": {"agree": 2, "disagree": 0, "too_close_to_tell": 1}, "mean_difference": -0.0167, "mean_absolute_difference_as_percent_of_the_mean_size": 3.8, "mean_absolute_difference_in_changes_between_members_as_percent_of_their_mean_size": 9.4}}}]}